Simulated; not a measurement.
{"material": "I4/mmm Na₃PaF₈(110) on F-43m AlSb(110)", "family": "junctions of semiconductors and insulators", "design": {"substrate": "AlSb", "film": "Na3PaF8", "fit": 1}, "method": "One abrupt interface between two stoichiometric slabs in vacuum, at 0 K, with the film strained to the substrate. Indices are on the axes of each space group's standard setting. Each crystal was relaxed beforehand in r²SCAN+rVV10 in VASP. The learned potential PET-MAD ranked its faces and endings, and with D3 chose the arrangement, and but for magnetic metals and some other magnets set the film's thinning and inner displacements and each slab's far face, which DFT holds as they are. r²SCAN+rVV10 in our DFT code (PAW, 480 eV, dipole correction) relaxed up to 6 Å on each side of the interface, and the same atoms of each slab alone, for up to three pairs of endings. The values are those of the pair with the highest work of separation less the cost of its two cuts, which is the potential's less what the bare slabs gain in DFT. Band edges are those of the unstrained bulk crystals in HSE06, plus any spin–orbit shift from r²SCAN in VASP, lined up by the atoms' potentials in each slab's middle, and followed to the interface along any field there.", "check_against_measurements": {"summary": "The valence offsets were compared with published measurements on 103 pairs, whatever face was measured, and the conduction offsets on 40, many of them derived from measured gaps. They were 0.91 and 0.93 eV off (root mean square). Half of the valence offsets were within 0.38 eV, but 19 missed by over 1 eV, and the worst by 3.9 eV. Sorted afterwards, those with a face that is said to be made neutral by a partly filled plane, or with a warning of a field, did no better than predicting no change, and those with a gap of over 6 eV were about 1.2 eV off. The work and the dipole are unchecked. About a fifth of the library was added after this comparison: most of its magnets, ordered alloys and semimetals, every crystal of over 24 atoms, and those with Pr, Nd or a noble gas.", "properties": {"valence offset": {"bar": "missed, with a mean error in a change of 0.92 eV, against a bar of 0.35 and 1.76 for predicting no change", "least_change_taken_as_resolved": "0.95 eV"}, "conduction offset": {"bar": "missed, with a mean error in a change of 0.70 eV, against a bar of 0.35 and 1.42 for predicting no change", "least_change_taken_as_resolved": "0.95 eV"}}}, "known_limit": "Our DFT code often warns that a k-mesh, which is shifted off Γ, lacks the crystal's symmetry. For 107 bulk crystals with that warning, the HSE06 gaps were within 0.1 eV of VASP's. Its effect on the slabs is untested.", "warnings": ["Nothing tests how far the two crystals would react in time, or whether this interface could be grown. Other faces, endings or oxygen contents can give very different values."], "caution": "Some of these results are doubtful; see the notes after them.", "substrate": {"formula": "AlSb", "space_group": "F-43m", "lattice_lengths_A": [6.165, 6.165, 6.165], "face": "(110)", "cells_in_the_ending": 1, "outer_planes_before_relaxing": "AlSb, AlSb at 2.2 Å", "on_the_relaxed_bare_face": "each element's outermost atom lies at a depth of 0.0 Å for Sb and 0.8 Å for Al", "hse06_gap_eV": 1.55, "r2scan_rvv10_gap_without_spin_orbit_coupling_eV": 1.45, "spin_orbit_coupling_included": true, "bare_ionisation_energy_eV": 5.07, "bare_electron_affinity_eV": 3.51}, "film": {"formula": "Na3PaF8", "space_group": "I4/mmm", "lattice_lengths_A": [5.366, 5.366, 10.707], "face": "(110)", "cells_in_the_ending": 1, "outer_planes_before_relaxing": "NaF₂, NaPaF₄ at 1.9 Å (the cut goes through a plane of Na₂F₄, and leaves it partly filled, with NaF₂)", "on_the_relaxed_bare_face": "each element's outermost atom lies at a depth of 0.0 Å for F, 1.3 Å for Na and 1.9 Å for Pa", "note": "The lattice lengths are the unstrained crystal's, and the bare levels the strained film's.", "hse06_gap_eV": 6.31, "r2scan_rvv10_gap_without_spin_orbit_coupling_eV": 4.95, "spin_orbit_coupling_included": true, "bare_ionisation_energy_eV": 10.46, "bare_electron_affinity_eV": 4.15}, "fit": "2 cells of Na₃PaF₈(110) on 3 of AlSb(110), with [1-10] along [1-1-2], in 80.6 Å² and 186 atoms; the film is strained by −0.3% and −0.5% in the plane and +0.3% along its normal", "values": {"valence_offset_eV": -5.92, "conduction_offset_eV": -1.17, "work_of_separation_J_per_m2": 0.63, "shortest_distance_across_A": 1.72, "interface_dipole_eV": -0.53, "alignment": "staggered (type II), with the lower conduction edge in Na₃PaF₈ and the higher valence edge in AlSb"}, "standard_errors": {}, "definitions": {"valence_offset_eV": "The film's valence edge less the substrate's.", "conduction_offset_eV": "The film's conduction edge less the substrate's.", "work_of_separation_J_per_m2": "The energy to part the interface into two relaxed slabs, with the film still strained.", "shortest_distance_across_A": "The shortest distance between an atom of the substrate and one of the film.", "interface_dipole_eV": "How far joining raises the film's levels against the substrate's, from where a common vacuum level puts them."}, "search": ["the learned potential PET-MAD, with D3's dispersion, relaxed 32 placings, and has a work of separation of 0.91 J/m² for this one", "AlSb ends, before relaxing and in one cell of its face, in AlSb, AlSb at 2.2 Å", "Na₃PaF₈ ends, before relaxing and in one cell of its face, in NaF₂, NaPaF₄ at 1.9 Å (the cut goes through a plane of Na₂F₄, and leaves it partly filled, with NaF₂)"], "other_endings": [], "bonding": "shortest distance across 1.72 Å (F–Al, the film's atom first); contacts within 1.17 times their covalent radii and 0.7 Å of both atoms' shortest: F–Al 3.7 per nm² at 1.72–1.84 Å, Na–Sb 2.5 per nm² at 3.10–3.18 Å", "structure": {"cell_A": [[4.359, 6.165, 0.0], [-8.719, 6.165, 0.0], [0.0, 0.0, 56.0]], "symbols": "Al Sb Al Sb Al Sb Al Sb Al Sb Al Sb Al Sb Al Sb Al Sb Al Sb Al Sb Al Sb Al Sb Al Sb Al Sb Al Sb Al Sb Al Sb Al Sb Al Sb Al Sb Al Sb Al Sb Al Sb Al Sb Al Sb Al Sb Al Sb Al Sb Al Sb Al Sb Al Sb Al Sb Na F F Na Pa F F F F F F Na Na F F Na Pa F F F F F F Na Na F F Na Pa F F F F F F Na Na F F Na Pa F F F F F F Na Na F F Na Pa F F F F F F Na Na F F Na Pa F F F F F F Na Na F F Na Pa F F F F F F Na Na F F Na Pa F F F F F F Na Na F F Na Pa F F F F F F Na Na F F Na Pa F F F F F F Na", "substrate_atoms": 66, "positions_from_the_learned_potential_A": [[-4.37, 6.65, 7.39], [-2.18, 7.9, 6.58], [-2.18, 9.22, 8.91], [-4.36, 10.77, 9.05], [-4.36, 6.19, 11.21], [-2.18, 7.74, 11.16], [-2.18, 9.25, 13.36], [-4.36, 10.79, 13.36], [-4.36, 6.17, 15.54], [-2.18, 7.71, 15.54], [-2.18, 9.25, 17.72], [-4.36, 10.79, 17.72], [-4.36, 6.17, 19.9], [-2.18, 7.71, 19.9], [-2.18, 9.25, 22.08], [-4.36, 10.79, 22.08], [-4.36, 6.19, 24.27], [-2.17, 7.74, 24.27], [-2.14, 9.27, 26.5], [-4.4, 10.72, 26.43], [-4.28, 6.43, 28.48], [-2.09, 7.9, 28.72], [-0.01, 0.49, 7.39], [-6.54, 7.9, 6.58], [-6.54, 9.22, 8.91], [0.0, 4.61, 9.05], [-0.0, 0.02, 11.21], [-6.54, 7.74, 11.16], [-6.54, 9.25, 13.36], [0.0, 4.62, 13.36], [0.0, 0.0, 15.54], [-6.54, 7.71, 15.54], [-6.54, 9.25, 17.72], [0.0, 4.62, 17.72], [-8.72, 6.17, 19.9], [-6.54, 7.71, 19.9], [2.18, 3.08, 22.08], [0.0, 4.62, 22.08], [-4.38, 12.31, 24.3], [-6.56, 7.71, 24.28], [-6.57, 9.15, 26.58], [0.01, 4.59, 26.36], [-0.12, 0.1, 28.51], [-6.59, 7.73, 28.82], [-0.01, 6.65, 7.39], [-2.18, 1.73, 6.58], [-2.18, 3.06, 8.91], [-4.36, 4.61, 9.05], [-0.0, 6.19, 11.21], [-2.18, 1.57, 11.16], [-2.18, 3.08, 13.36], [-4.36, 4.62, 13.36], [0.0, 6.17, 15.54], [-2.18, 1.54, 15.54], [-2.18, 3.08, 17.72], [-4.36, 4.62, 17.72], [0.0, 6.17, 19.9], [-2.18, 1.54, 19.9], [-2.18, 3.08, 22.08], [-4.36, 4.62, 22.08], [0.0, 6.17, 24.25], [-2.18, 1.55, 24.23], [-2.18, 3.05, 26.47], [-4.33, 4.66, 26.43], [0.01, 6.26, 28.45], [-2.21, 1.71, 28.7], [-2.27, 2.31, 49.24], [2.2, 6.3, 49.4], [-4.61, 10.65, 49.42], [-1.18, 8.47, 47.36], [3.17, 5.39, 47.67], [-7.85, 6.13, 47.66], [1.11, 4.63, 47.65], [-5.64, 9.23, 47.58], [-1.09, 1.54, 47.58], [-4.53, 10.78, 45.84], [2.14, 6.16, 45.84], [-0.1, 5.39, 45.71], [-2.28, 2.31, 45.66], [-2.21, 9.23, 45.52], [-0.16, 7.71, 45.52], [3.17, 5.39, 43.7], [-1.18, 8.47, 43.7], [-5.63, 9.18, 43.7], [-1.1, 1.61, 43.7], [-7.69, 6.26, 43.7], [0.96, 4.52, 43.7], [-0.12, 7.72, 41.91], [-2.25, 9.23, 41.91], [-2.27, 2.31, 41.8], [-0.1, 5.39, 41.8], [2.11, 6.14, 41.69], [-4.49, 10.8, 41.69], [-1.19, 8.47, 39.9], [3.18, 5.39, 39.9], [-7.81, 6.09, 39.9], [1.08, 4.69, 39.9], [-5.51, 9.34, 39.9], [-1.22, 1.43, 39.9], [-4.48, 10.8, 38.11], [2.11, 6.14, 38.11], [-0.09, 5.39, 38.0], [-2.28, 2.31, 38.0], [-2.24, 9.22, 37.88], [-0.13, 7.72, 37.89], [3.22, 5.38, 36.2], [-1.18, 8.47, 36.07], [-5.6, 9.16, 36.07], [-1.08, 1.5, 36.11], [-7.68, 6.26, 36.07], [1.1, 4.56, 36.13], [-0.11, 7.76, 34.15], [-2.27, 9.25, 34.29], [-2.21, 2.3, 34.3], [0.07, 5.4, 34.32], [2.15, 6.23, 33.91], [-4.57, 10.84, 34.19], [-6.6, 7.72, 32.01], [3.33, 5.35, 32.28], [-7.46, 5.41, 32.13], [1.62, 3.96, 32.4], [-4.72, 9.36, 32.0], [-0.31, 1.26, 32.25], [-4.68, 11.4, 29.96], [1.74, 6.33, 31.26], [-2.6, 9.51, 31.43], [-4.45, 8.48, 49.24], [-4.34, 6.3, 49.4], [-2.43, 4.49, 49.42], [1.0, 2.3, 47.36], [-3.37, 5.39, 47.67], [-1.31, 6.13, 47.66], [-5.43, 4.63, 47.65], [-3.46, 3.06, 47.58], [-3.27, 7.71, 47.58], [-2.35, 4.62, 45.84], [-4.39, 6.16, 45.84], [-6.64, 5.39, 45.71], [-4.46, 8.47, 45.66], [-0.03, 3.07, 45.52], [-6.7, 7.71, 45.52], [-3.37, 5.39, 43.7], [1.0, 2.31, 43.7], [-3.45, 3.01, 43.7], [-3.28, 7.77, 43.7], [-1.15, 6.26, 43.7], [-5.58, 4.52, 43.7], [-6.66, 7.72, 41.91], [-0.07, 3.06, 41.91], [-4.45, 8.47, 41.8], [-6.64, 5.39, 41.8], [-4.42, 6.14, 41.69], [-2.31, 4.64, 41.69], [0.99, 2.31, 39.9], [-3.36, 5.39, 39.9], [-1.27, 6.09, 39.9], [-5.46, 4.69, 39.9], [-3.33, 3.18, 39.9], [-3.4, 7.6, 39.9], [-2.3, 4.63, 38.11], [-4.43, 6.14, 38.11], [-6.63, 5.39, 38.0], [-4.46, 8.47, 38.0], [-0.07, 3.06, 37.88], [-6.67, 7.72, 37.89], [-3.34, 5.37, 36.31], [1.0, 2.32, 36.1], [-3.43, 3.01, 36.07], [-3.27, 7.65, 36.03], [-1.14, 6.25, 36.01], [-5.46, 4.55, 36.04], [-6.7, 7.76, 34.22], [-0.17, 3.17, 34.4], [-4.44, 8.51, 34.24], [-6.65, 5.37, 34.29], [-4.85, 6.37, 33.01], [-2.83, 4.86, 34.22], [-0.02, 7.61, 31.86], [-3.19, 5.24, 32.18], [-1.0, 5.38, 32.27], [-4.87, 3.85, 32.16], [-2.41, 3.2, 32.03], [-2.61, 7.33, 32.15], [-0.16, 5.12, 29.72], [-4.02, 5.42, 30.01], [-0.25, 3.37, 31.11]], "relaxed_positions_A": [[-4.37, 6.65, 7.39], [-2.18, 7.9, 6.58], [-2.18, 9.22, 8.91], [-4.36, 10.77, 9.05], [-4.36, 6.19, 11.21], [-2.18, 7.74, 11.16], [-2.18, 9.25, 13.36], [-4.36, 10.79, 13.36], [-4.36, 6.17, 15.54], [-2.18, 7.71, 15.54], [-2.18, 9.25, 17.72], [-4.36, 10.79, 17.72], [-4.36, 6.17, 19.9], [-2.18, 7.71, 19.9], [-2.18, 9.25, 22.08], [-4.36, 10.79, 22.08], [-4.36, 6.19, 24.25], [-2.18, 7.73, 24.26], [-2.16, 9.28, 26.46], [-4.4, 10.75, 26.45], [-4.32, 6.42, 28.46], [-2.13, 7.91, 28.69], [-0.01, 0.49, 7.39], [-6.54, 7.9, 6.58], [-6.54, 9.22, 8.91], [0.0, 4.61, 9.05], [-0.0, 0.02, 11.21], [-6.54, 7.74, 11.16], [-6.54, 9.25, 13.36], [0.0, 4.62, 13.36], [0.0, 0.0, 15.54], [-6.54, 7.71, 15.54], [-6.54, 9.25, 17.72], [0.0, 4.62, 17.72], [-8.72, 6.17, 19.9], [-6.54, 7.71, 19.9], [2.18, 3.08, 22.08], [0.0, 4.62, 22.08], [-4.38, 12.32, 24.28], [-6.56, 7.71, 24.28], [-6.58, 9.17, 26.56], [-0.0, 4.59, 26.35], [-0.11, 0.13, 28.5], [-6.61, 7.77, 28.84], [-0.01, 6.65, 7.39], [-2.18, 1.73, 6.58], [-2.18, 3.06, 8.91], [-4.36, 4.61, 9.05], [-0.0, 6.19, 11.21], [-2.18, 1.57, 11.16], [-2.18, 3.08, 13.36], [-4.36, 4.62, 13.36], [0.0, 6.17, 15.54], [-2.18, 1.54, 15.54], [-2.18, 3.08, 17.72], [-4.36, 4.62, 17.72], [0.0, 6.17, 19.9], [-2.18, 1.54, 19.9], [-2.18, 3.08, 22.08], [-4.36, 4.62, 22.08], [-0.0, 6.18, 24.24], [-2.19, 1.54, 24.24], [-2.2, 3.09, 26.44], [-4.35, 4.68, 26.43], [-0.05, 6.25, 28.44], [-2.26, 1.68, 28.65], [-2.25, 2.29, 49.25], [2.23, 6.27, 49.41], [-4.58, 10.63, 49.42], [-1.16, 8.44, 47.37], [3.2, 5.36, 47.67], [-7.82, 6.11, 47.66], [1.14, 4.61, 47.65], [-5.61, 9.2, 47.58], [-1.07, 1.52, 47.58], [-4.5, 10.76, 45.84], [2.17, 6.13, 45.84], [-0.07, 5.36, 45.72], [-2.25, 2.28, 45.66], [-2.18, 9.21, 45.52], [-0.13, 7.69, 45.52], [3.2, 5.37, 43.71], [-1.16, 8.45, 43.7], [-5.6, 9.15, 43.71], [-1.07, 1.58, 43.71], [-7.66, 6.24, 43.71], [0.99, 4.49, 43.71], [-0.09, 7.69, 41.91], [-2.22, 9.2, 41.91], [-2.24, 2.28, 41.8], [-0.07, 5.37, 41.8], [2.14, 6.12, 41.69], [-4.46, 10.78, 41.7], [-1.16, 8.45, 39.9], [3.2, 5.37, 39.9], [-7.78, 6.07, 39.9], [1.11, 4.67, 39.9], [-5.48, 9.32, 39.9], [-1.19, 1.41, 39.9], [-4.45, 10.78, 38.11], [2.14, 6.12, 38.11], [-0.06, 5.37, 38.0], [-2.25, 2.28, 38.0], [-2.22, 9.2, 37.89], [-0.1, 7.7, 37.89], [3.24, 5.36, 36.13], [-1.14, 8.44, 36.07], [-5.59, 9.13, 36.08], [-1.03, 1.49, 36.13], [-7.65, 6.25, 36.09], [1.12, 4.51, 36.14], [-0.1, 7.74, 34.2], [-2.24, 9.22, 34.34], [-2.21, 2.3, 34.24], [0.11, 5.37, 34.26], [2.22, 6.21, 33.95], [-4.53, 10.82, 34.17], [-6.59, 7.71, 32.02], [3.35, 5.33, 32.25], [-7.46, 5.39, 32.13], [1.64, 3.96, 32.41], [-4.72, 9.35, 32.0], [-0.28, 1.23, 32.24], [-4.72, 11.45, 29.99], [1.73, 6.36, 31.36], [-2.6, 9.51, 31.3], [-4.43, 8.45, 49.25], [-4.31, 6.27, 49.41], [-2.4, 4.46, 49.42], [1.02, 2.28, 47.37], [-3.34, 5.36, 47.67], [-1.28, 6.11, 47.66], [-5.4, 4.61, 47.65], [-3.43, 3.04, 47.58], [-3.25, 7.68, 47.58], [-2.32, 4.59, 45.84], [-4.37, 6.13, 45.84], [-6.61, 5.36, 45.72], [-4.43, 8.45, 45.66], [-0.0, 3.05, 45.52], [-6.67, 7.69, 45.52], [-3.34, 5.37, 43.71], [1.02, 2.28, 43.7], [-3.42, 2.99, 43.71], [-3.25, 7.75, 43.71], [-1.12, 6.24, 43.71], [-5.55, 4.49, 43.71], [-6.63, 7.69, 41.91], [-0.04, 3.04, 41.91], [-4.42, 8.45, 41.8], [-6.61, 5.37, 41.8], [-4.4, 6.12, 41.69], [-2.28, 4.62, 41.7], [1.02, 2.28, 39.9], [-3.34, 5.37, 39.9], [-1.24, 6.07, 39.9], [-5.43, 4.67, 39.9], [-3.3, 3.15, 39.9], [-3.37, 7.58, 39.9], [-2.27, 4.61, 38.11], [-4.4, 6.12, 38.11], [-6.6, 5.37, 38.0], [-4.43, 8.45, 38.0], [-0.04, 3.04, 37.89], [-6.64, 7.7, 37.89], [-3.3, 5.34, 36.25], [1.02, 2.29, 36.1], [-3.41, 2.97, 36.1], [-3.22, 7.63, 36.05], [-1.1, 6.23, 36.04], [-5.43, 4.51, 36.06], [-6.7, 7.75, 34.26], [-0.15, 3.14, 34.45], [-4.39, 8.47, 34.19], [-6.61, 5.33, 34.25], [-4.83, 6.35, 33.06], [-2.87, 4.8, 34.17], [-0.11, 7.61, 31.79], [-3.2, 5.21, 32.1], [-1.01, 5.37, 32.3], [-4.89, 3.83, 32.09], [-2.42, 3.18, 32.04], [-2.62, 7.32, 32.11], [-0.23, 5.15, 29.75], [-4.07, 5.43, 29.99], [-0.25, 3.38, 31.09]], "largest_force_eV_per_A": 0.055}, "notes_on_the_results": {"warnings": ["Na₃PaF₈'s bare levels, and so the dipole, are those of its partly filled plane, and may be far from a real surface's. So may the line-up, where the crystals hardly bond.", "The joined cell has rearranged, moving an atom of Na in Na₃PaF₈ by 2.4 Å, and another search could end elsewhere.", "The crystals have begun to react or mix, and the values include that. These atoms have lost at least half of their shortest bonds to their own crystal, and are bonded to the other: 2 F of Na₃PaF₈ (from Na to Al) and 1 F of Na₃PaF₈ (from Pa to Al).", "Alone, the slab of Na₃PaF₈ has rearranged, moving an atom of Na by 2.4 Å, much as in the joined cell. Its bare levels are that slab's, and the work is measured against it."]}, "run_times": ["structure search with the learned potential PET-MAD and D3 (186 atoms): 710 s on 16 vCPUs (AMD EPYC).", "r²SCAN+rVV10 potentials and edges of a bulk crystal in our DFT code (2 atoms): 8 s on 16 vCPUs (AMD EPYC).", "HSE06 band edges of a bulk crystal in our DFT code (2 atoms): 15 s on 16 vCPUs (AMD EPYC).", "r²SCAN+rVV10 potentials and edges of a bulk crystal in our DFT code (12 atoms): 8 s on 16 vCPUs (Intel Xeon).", "HSE06 band edges of a bulk crystal in our DFT code (12 atoms): 41 s on 16 vCPUs (AMD EPYC).", "r²SCAN+rVV10 relaxation of a slab in our DFT code, 2 runs (120 to 186 atoms): 1,007 to 17,048 s each on 16 vCPUs (Intel Xeon).", "r²SCAN+rVV10 single point of a slab in our DFT code, 2 runs (120 to 186 atoms): 477 to 3,238 s each on 16 vCPUs (Intel Xeon).", "r²SCAN+rVV10 relaxation of a slab in our DFT code (66 atoms): 34 s on 16 vCPUs (Intel Xeon).", "r²SCAN+rVV10 single point of a slab in our DFT code (66 atoms): 39 s on 16 vCPUs (Intel Xeon)."]}